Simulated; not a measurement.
{"material": "amorphous Si₆₃Al₃₂Ti₅ oxynitride with 9% N", "family": "silicate, aluminate and oxynitride glasses", "design": {"Al": 32, "Mg": 0, "Sr": 0, "La": 0, "Y": 0, "Sc": 0, "Ta": 0, "Ti": 5, "nitrogen": 9}, "nominal_atomic_percent": {"Si": 22.82, "Al": 11.59, "Ti": 1.81, "O": 58.04, "N": 5.74}, "method": "One small cell of this glass, which a learned potential quenched from the melt. r²SCAN in the DFT code relaxed the atoms without spin, in a cell whose volume the potential had set, and HSE06 was run on the result. A gap lies between a cell's highest filled and lowest empty levels at Γ, so tail and defect states count. The formation energy is from the elements' crystals and O₂ and N₂ molecules, with no correction. The quench is many orders of magnitude faster than any real melt's, and the glass has no hydrogen or pores, so a deposited film may be denser or lighter. This composition may crystallise, unmix or lose nitrogen when it is really melted.", "check_against_measurements": "None of these values has been checked against measurements.", "atoms_in_the_cell": {"Al": 9, "N": 5, "O": 46, "Si": 18, "Ti": 2}, "shows_crystalline_order": false, "formation_energy_ev_per_atom": -2.759, "r2scan_gap_ev": 3.086, "hse06_gap_ev": 4.33, "relaxation": {"converged": true, "steps": 11, "energy_change_ev": -0.197, "largest_force_left_ev_per_angstrom": 0.035}, "structure_from_the_learned_potential": {"cubic_cell_side_angstrom": 10.338, "positions_angstrom": {"Al": [[8.23, 2.255, 1.032], [7.596, 9.604, 1.551], [9.019, 2.567, 6.166], [6.489, 0.568, 6.26], [1.833, 4.654, 8.785], [3.067, 0.082, 5.35], [6.8, 3.348, 4.265], [2.522, 0.434, 10.131], [5.589, 0.963, 10.333]], "N": [[9.658, 6.314, 0.027], [4.553, 8.905, 2.764], [7.389, 1.904, 5.29], [1.528, 0.908, 1.282], [6.094, 9.647, 0.567]], "O": [[0.408, 6.906, 2.358], [6.843, 4.883, 4.934], [9.394, 0.658, 4.406], [2.644, 5.787, 1.561], [5.257, 6.886, 4.502], [6.35, 4.467, 8.992], [8.729, 3.721, 10.273], [8.428, 8.12, 1.74], [8.685, 5.286, 8.184], [4.937, 1.501, 1.656], [7.067, 0.023, 3.15], [9.03, 0.572, 1.321], [1.068, 4.23, 10.299], [8.156, 2.869, 7.672], [7.626, 9.662, 6.618], [4.912, 7.163, 0.608], [3.977, 1.467, 9.483], [1.438, 0.673, 8.802], [3.082, 0.899, 3.659], [5.225, 3.006, 3.637], [9.564, 8.503, 5.287], [0.129, 1.763, 6.691], [3.449, 9.353, 0.204], [7.844, 2.474, 2.817], [0.837, 2.378, 3.433], [9.44, 3.682, 4.823], [1.268, 4.957, 3.794], [3.698, 8.801, 5.388], [7.403, 7.139, 6.069], [2.715, 7.092, 3.761], [5.592, 0.83, 7.722], [5.28, 5.754, 6.91], [0.241, 8.892, 0.546], [6.962, 1.974, 10.281], [3.021, 1.2, 6.852], [0.927, 6.011, 8.182], [2.976, 3.044, 2.17], [1.357, 10.104, 5.414], [9.781, 4.204, 2.105], [5.102, 0.477, 5.085], [5.105, 4.238, 1.254], [3.7, 5.088, 9.037], [1.939, 3.185, 7.925], [4.599, 3.238, 7.44], [9.225, 7.796, 7.856], [0.37, 9.506, 3.011]], "Si": [[0.124, 3.83, 3.592], [4.725, 8.752, 1.009], [6.211, 6.178, 5.603], [0.243, 10.192, 1.542], [1.746, 6.198, 2.877], [4.278, 1.718, 7.852], [7.912, 3.99, 8.758], [5.028, 4.661, 8.049], [1.434, 1.705, 7.584], [9.757, 6.438, 8.601], [8.449, 8.301, 6.482], [0.061, 9.724, 4.601], [4.06, 7.91, 4.12], [9.829, 7.56, 1.182], [2.084, 1.758, 2.636], [4.576, 3.033, 2.183], [7.991, 1.173, 3.88], [10.005, 4.696, 0.556]], "Ti": [[4.093, 5.593, 0.562], [5.009, 0.323, 3.271]]}}, "structure_relaxed_by_dft": {"cubic_cell_side_angstrom": 10.338, "positions_angstrom": {"Al": [[8.228, 2.268, 1.02], [7.614, 9.615, 1.567], [9.02, 2.564, 6.164], [6.501, 0.548, 6.201], [1.832, 4.626, 8.78], [3.052, 0.073, 5.303], [6.82, 3.416, 4.317], [2.505, 0.357, 10.092], [5.553, 1.003, 0.079]], "N": [[9.686, 6.326, 10.321], [4.501, 8.799, 2.81], [7.388, 1.93, 5.28], [1.556, 0.898, 1.257], [6.002, 9.706, 0.748]], "O": [[0.382, 6.898, 2.324], [6.925, 4.918, 5.062], [9.402, 0.677, 4.388], [2.665, 5.862, 1.596], [5.168, 6.8, 4.556], [6.352, 4.451, 9.01], [8.735, 3.716, 10.26], [8.429, 8.123, 1.676], [8.671, 5.302, 8.157], [4.956, 1.596, 1.712], [7.121, 0.015, 3.162], [9.038, 0.582, 1.301], [1.061, 4.219, 10.298], [8.169, 2.87, 7.68], [7.713, 9.737, 6.628], [4.964, 7.141, 0.618], [3.993, 1.387, 9.462], [1.441, 0.584, 8.749], [3.108, 0.889, 3.624], [5.224, 3.213, 3.7], [9.546, 8.501, 5.242], [0.146, 1.799, 6.691], [3.404, 9.28, 0.245], [7.837, 2.49, 2.799], [0.844, 2.368, 3.402], [9.444, 3.674, 4.8], [1.278, 4.944, 3.78], [3.68, 8.798, 5.464], [7.32, 7.249, 6.092], [2.61, 7.139, 3.836], [5.559, 0.798, 7.62], [5.275, 5.763, 6.97], [0.26, 8.905, 0.51], [6.962, 1.935, 10.285], [3.016, 1.191, 6.814], [0.917, 5.953, 8.135], [2.971, 3.078, 2.186], [1.345, 10.093, 5.36], [9.79, 4.218, 2.094], [5.18, 0.379, 4.948], [5.092, 4.291, 1.283], [3.698, 5.072, 9.069], [1.981, 3.12, 7.999], [4.625, 3.224, 7.456], [9.265, 7.798, 7.812], [0.351, 9.498, 2.976]], "Si": [[0.134, 3.818, 3.58], [4.676, 8.703, 1.052], [6.191, 6.195, 5.661], [0.255, 10.196, 1.516], [1.718, 6.224, 2.902], [4.272, 1.692, 7.826], [7.914, 4.007, 8.739], [5.026, 4.647, 8.084], [1.445, 1.668, 7.57], [9.769, 6.435, 8.549], [8.462, 8.333, 6.467], [0.045, 9.716, 4.565], [4.001, 7.871, 4.22], [9.839, 7.575, 1.131], [2.11, 1.759, 2.612], [4.575, 3.107, 2.264], [8.004, 1.201, 3.873], [10.005, 4.714, 0.542]], "Ti": [[4.086, 5.612, 0.584], [5.057, 0.209, 3.155]]}}, "run_times": ["a learned potential's quench at 7 K/ps in LAMMPS, 4 melts to a run, 4 runs (398 to 403 atoms): 2,963 to 4,656 s each on 4 vCPUs (AMD EPYC, Intel Xeon).", "a learned potential's quench of 6 small cells in LAMMPS (80 atoms): 249 s on 4 vCPUs (AMD EPYC).", "r²SCAN relaxation, 6 runs (80 atoms): 25 to 101 s each on 16 vCPUs (AMD EPYC, Intel Xeon).", "r²SCAN single point, 6 runs (80 atoms): 6 to 15 s each on 16 vCPUs (AMD EPYC, Intel Xeon).", "HSE06 single point, 6 runs (80 atoms): 14 to 52 s each on 16 vCPUs (AMD EPYC, Intel Xeon)."]}